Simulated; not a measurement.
{"series": "Paramagnetic Bi on a cation's site, where that cation's formal charge and the defect's charge add to +2, with S = 1/2", "what_changes": "the host or the site, and with them perhaps the atom that holds the spin", "about": "These values are gathered from the members' own records, and the series may have further members that aren't given here. A pair of members is compared in the methods that have both. The methods disagree on it if two put it in opposite orders, each by more than any stated margin, and it's otherwise too close to tell if one is within that margin. Signs are counted likewise. A percentage is null where the mean size is within the margin. Agreement between methods doesn't show that they're right.", "quantities": [{"quantity": "the isotropic hyperfine coupling of ²⁰⁹Bi, in MHz", "methods_and_checks": ["These are calculated by DFT in VASP, in HSE06, a dielectric-dependent PBE0, r²SCAN and PBEsol, all at HSE06's static structure, with no spin–orbit coupling. Even in the hybrids, a small isotropic part can be off by tens of per cent or more for that reason, as each record's tests on radicals show. Each cell has one k-point. For the same spin density a coupling goes as 1/S. Against measured couplings, HSE06's median error in size was 7% for nuclei other than transition-metal guests' own, which passed our check, and 39% for those, which missed it: d³ and d⁵ ions were too small, and the d⁷ and d⁸ ions of Co, Ni and Cu too large."], "members": [{"member": "Bi_Al(-1) in α-Al₂O₃", "HSE06": -1224.0, "DD-PBE0": -1303.0, "r²SCAN": -1551.0, "PBEsol": -500.0}, {"member": "Bi_La(-1) in hexagonal La₂O₃", "note": "never the lowest charge", "HSE06": -711.0, "DD-PBE0": -624.0, "r²SCAN": -1140.0}, {"member": "Bi_Si(-2) in orthorhombic Si₂N₂O", "note": "never the lowest charge", "HSE06": -1491.0, "DD-PBE0": -1476.0, "r²SCAN": -1838.0, "PBEsol": -1099.0}, {"member": "Bi_Si(-2) in β-Si₃N₄", "HSE06": -1552.0, "DD-PBE0": -1504.0, "r²SCAN": -1891.0}, {"member": "Bi_Y(-1) in bixbyite Y₂O₃", "note": "on site 1 of Y's 2 kinds (6 O at a mean 2.28 Å in the crystal); never the lowest charge", "HSE06": -1599.0, "DD-PBE0": -1588.0, "r²SCAN": -1867.0, "PBEsol": -919.0}]}, {"quantity": "the net spin in the space that is nearer to the guest than to any other atom, in electrons", "methods_and_checks": ["These are calculated by DFT in VASP, in HSE06, a dielectric-dependent PBE0, r²SCAN and PBEsol, all at HSE06's static structure, with no spin–orbit coupling. Even in the hybrids, a small isotropic part can be off by tens of per cent or more for that reason, as each record's tests on radicals show. Each cell has one k-point. For the same spin density a coupling goes as 1/S. Against measured couplings, HSE06's median error in size was 7% for nuclei other than transition-metal guests' own, which passed our check, and 39% for those, which missed it: d³ and d⁵ ions were too small, and the d⁷ and d⁸ ions of Co, Ni and Cu too large."], "members": [{"member": "Bi_Al(-1) in α-Al₂O₃", "HSE06": 0.49, "DD-PBE0": 0.496, "r²SCAN": 0.489, "PBEsol": 0.452}, {"member": "Bi_La(-1) in hexagonal La₂O₃", "note": "never the lowest charge", "HSE06": 0.518, "DD-PBE0": 0.513, "r²SCAN": 0.506, "PBEsol": 0.461}, {"member": "Bi_Si(-2) in orthorhombic Si₂N₂O", "note": "never the lowest charge", "HSE06": 0.546, "DD-PBE0": 0.551, "r²SCAN": 0.54, "PBEsol": 0.506}, {"member": "Bi_Si(-2) in β-Si₃N₄", "HSE06": 0.493, "DD-PBE0": 0.492, "r²SCAN": 0.491, "PBEsol": 0.454}, {"member": "Bi_Y(-1) in bixbyite Y₂O₃", "note": "on site 1 of Y's 2 kinds (6 O at a mean 2.28 Å in the crystal); never the lowest charge", "HSE06": 0.461, "DD-PBE0": 0.462, "r²SCAN": 0.452, "PBEsol": 0.41}], "agreement": {"margin": 0.02, "all methods": {"on_each_member's_sign": {"agree": 5, "disagree": 0}, "on_each_pair's_order": {"agree": 7, "disagree": 0, "too_close_to_tell": 3}}, "DD-PBE0 against HSE06": {"on_each_member's_sign": {"agree": 5, "disagree": 0}, "on_each_pair's_order": {"agree": 8, "disagree": 0, "too_close_to_tell": 2}, "mean_difference": 0.0012, "mean_absolute_difference_as_percent_of_the_mean_size": 0.7, "mean_absolute_difference_in_changes_between_members_as_percent_of_their_mean_size": 14.1}, "r²SCAN against HSE06": {"on_each_member's_sign": {"agree": 5, "disagree": 0}, "on_each_pair's_order": {"agree": 7, "disagree": 0, "too_close_to_tell": 3}, "mean_difference": -0.006, "mean_absolute_difference_as_percent_of_the_mean_size": 1.2, "mean_absolute_difference_in_changes_between_members_as_percent_of_their_mean_size": 14.6}, "PBEsol against HSE06": {"on_each_member's_sign": {"agree": 5, "disagree": 0}, "on_each_pair's_order": {"agree": 7, "disagree": 0, "too_close_to_tell": 3}, "mean_difference": -0.045, "mean_absolute_difference_as_percent_of_the_mean_size": 9.0, "mean_absolute_difference_in_changes_between_members_as_percent_of_their_mean_size": 25.3}}}]}